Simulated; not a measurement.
{"material": "Pm-3m LaZn(100) on Fm-3m GeTe(100)", "family": "metals on semiconductors and insulators", "design": {"substrate": "GeTe Fm-3m", "film": "LaZn", "fit": 1}, "method": "One abrupt interface between two stoichiometric slabs in vacuum, at 0 K, with the film strained to the substrate. Indices are on the axes of each space group's standard setting. Each crystal was relaxed beforehand in r²SCAN+rVV10 in VASP. The learned potential PET-MAD ranked its faces and endings, and with D3 chose the arrangement, and but for magnetic metals and some other magnets set the film's thinning and inner displacements and each slab's far face, which DFT holds as they are. r²SCAN+rVV10 in our DFT code (PAW, 480 eV, dipole correction) relaxed up to 6 Å on each side of the interface, and the same atoms of each slab alone, for up to three pairs of endings. The values are those of the pair with the highest work of separation less the cost of its two cuts, which is the potential's less what the bare slabs gain in DFT. Band edges are those of the unstrained bulk crystals in HSE06, plus any spin–orbit shift from r²SCAN in VASP, lined up by the atoms' potentials in each slab's middle, and followed to the interface along any field there.", "check_against_measurements": {"summary": "The barriers were compared with published measurements on 249 pairs, whatever face was measured and with a pair's two barriers related by its measured gap, and were 0.45 eV off for electrons and 0.53 for holes (root mean square), with the largest misses on wide gaps. Their differences between two substrates under one metal beat predicting none, though for electrons only narrowly without the gaps of over 5 eV, but those between two metals on one substrate didn't: they were 0.44 eV off against 0.38, though 70% of those measured at 0.2 eV or more had the right sign. The works were compared with those of 62 pairs, mostly from liquid drops on ceramics or glass and then raised by 28% (the median by which the solid metals' calculated surface energies exceed their liquids' measured surface tensions), and were 0.76 J/m² too high on average, most of all on nitrides, SiC and diamond, and their differences were worse than predicting none (1.04 against 0.54 J/m²). The dipole is unchecked. Where two metals' barriers were calculated to differ by 0.65 eV or more, the measured difference was typically a third of that, so a ranking of metals is the calculation's, and may not hold in real contacts. The 25 electron barriers that were calculated at 0.6 eV or less, with 1.5 eV or more for holes, were 0.5 eV too low on average. About a fifth of the library was added after this comparison: most of its magnets, ordered alloys and semimetals, every crystal of over 24 atoms, and those with Pr, Nd or a noble gas. Eleven electron barriers with those metals, seven of them Cr's, were then 0.77 eV off, or 0.43 without Cr on BN, which was 2.2 eV too low. Three more were stopped unfinished.", "properties": {"electron barrier": {"bar": "missed, with an error in a change of substrate of 0.63 eV, against a bar of 0.40 and 1.31 for predicting no change", "least_change_taken_as_resolved": "0.65 eV"}, "hole barrier": {"bar": "missed, with an error in a change of substrate of 0.80 eV, against a bar of 0.40 and 1.71 for predicting no change", "least_change_taken_as_resolved": "0.8 eV"}}, "failed": {"a barrier's change between two metals on one substrate": "an error of 0.44 eV, against a bar of 0.40 and 0.38 for predicting no change", "work of separation": "an error in a change of 1.04 J/m², against a bar of 0.45 and 0.54 for predicting no change"}}, "known_limit": "Against measurements of liquid metals on crystals with a gap, this method's works of separation did worse than predicting no change. They are those of ideal, clean faces, and can be many times the measured ones, above all on diamond, SiC and nitrides. Our DFT code often warns that a k-mesh, which is shifted off Γ, lacks the crystal's symmetry. For 107 bulk crystals with that warning, the HSE06 gaps were within 0.1 eV of VASP's. Its effect on the slabs is untested.", "warnings": ["Spin–orbit coupling may close or invert GeTe's gap, which these edges don't allow for, so they may be out by a few tenths of an eV.", "Nothing tests how far the two crystals would react in time, or whether this interface could be grown. Other faces, endings or oxygen contents can give very different values."], "caution": "Some of these results are doubtful; see the notes after them.", "substrate": {"formula": "GeTe", "space_group": "Fm-3m", "lattice_lengths_A": [5.945, 5.945, 5.945], "face": "(100)", "cells_in_the_ending": 1, "outer_planes_before_relaxing": "GeTe, GeTe at 3.0 Å", "on_the_relaxed_bare_face": "each element's outermost atom lies at a depth of 0.0 Å for Te and 0.2 Å for Ge", "hse06_gap_eV": 0.28, "r2scan_rvv10_gap_without_spin_orbit_coupling_eV": 0.12, "spin_orbit_coupling_included": true, "bare_ionisation_energy_eV": 4.28, "bare_electron_affinity_eV": 4.0}, "film": {"formula": "LaZn", "space_group": "Pm-3m", "lattice_lengths_A": [3.736, 3.736, 3.736], "face": "(100)", "cells_in_the_ending": 1, "outer_planes_before_relaxing": "Zn, La at 1.9 Å", "on_the_relaxed_bare_face": "each element's outermost atom lies at a depth of 0.0 Å for Zn and 1.8 Å for La", "note": "The lattice lengths are the unstrained crystal's, and the bare levels the strained film's.", "bare_work_function_eV": 4.11}, "fit": "5 cells of LaZn(100) on 4 of GeTe(100), with [02-1] along [011], in 70.7 Å² and 104 atoms; the film is strained by +0.6% and +0.6% in the plane and −0.8% along its normal", "values": {"electron_barrier_eV": 0.34, "hole_barrier_eV": -0.06, "work_of_separation_J_per_m2": 1.8, "shortest_distance_across_A": 2.48, "interface_dipole_eV": -0.23}, "standard_errors": {"electron_barrier_eV": 0.2, "hole_barrier_eV": 0.2, "interface_dipole_eV": 0.2}, "definitions": {"electron_barrier_eV": "The substrate's conduction edge less the Fermi level.", "hole_barrier_eV": "The Fermi level less the substrate's valence edge.", "work_of_separation_J_per_m2": "The energy to part the interface into two relaxed slabs, with the film still strained.", "shortest_distance_across_A": "The shortest distance between an atom of the substrate and one of the film.", "interface_dipole_eV": "How far joining raises the film's levels against the substrate's, from where a common vacuum level puts them.", "standard_errors": "Rough allowances for tied endings, a field in a slab, charge in r²SCAN's bands or a semimetal's gap on the k-mesh. They aren't statistical, and leave out the method's own error."}, "search": ["the learned potential PET-MAD, with D3's dispersion, relaxed 32 placings of 2 pairs of endings, and has a work of separation of 1.27 J/m² for this one", "GeTe ends, before relaxing and in one cell of its face, in GeTe, GeTe at 3.0 Å", "LaZn ends, before relaxing and in one cell of its face, in Zn, La at 1.9 Å"], "other_endings": ["in the same DFT with LaZn ending in La, Zn at 1.9 Å, which ranks 0.16 J/m² behind: electron barrier −0.05 eV, hole barrier 0.33 eV, dipole −1.06 eV and work of separation 1.66 J/m², with a bare work function of 2.88 eV for LaZn and La–Ge nearest across (its joined cell's furthest atom, of La, moved 0.64 Å; less sure, for charge in r²SCAN's own bands and a negative barrier)"], "bonding": "shortest distance across 2.48 Å (Zn–Ge, the film's atom first); contacts within 1.17 times their covalent radii and 0.7 Å of both atoms' shortest: Zn–Ge 9.9 per nm² at 2.48–2.82 Å, Zn–Te 5.7 per nm² at 2.64–2.76 Å, La–Ge 7.1 per nm² at 3.00–3.15 Å, La–Te 4.2 per nm² at 3.11–3.19 Å", "structure": {"cell_A": [[8.407, 0.0, 0.0], [0.0, 8.407, 0.0], [0.0, 0.0, 50.4]], "symbols": "Ge Te Ge Te Ge Te Ge Te Ge Te Ge Te Ge Te Ge Te Ge Te Ge Te Ge Te Ge Te Ge Te Ge Te Ge Te Ge Te Ge Te Ge Te Ge Te Ge Te Ge Te Ge Te Ge Te Ge Te Ge Te Ge Te Ge Te Ge Te Ge Te Ge Te Ge Te Ge Te La Zn La Zn La Zn La Zn La Zn La Zn La Zn La Zn La Zn La Zn La Zn La Zn La Zn La Zn La Zn La Zn La Zn La Zn La Zn La Zn", "substrate_atoms": 64, "positions_from_the_learned_potential_A": [[2.1, 2.27, 7.69], [0.0, 8.29, 7.51], [8.4, 0.09, 10.35], [2.1, 2.0, 10.47], [2.1, 2.1, 13.49], [0.0, 0.0, 13.49], [0.0, 0.0, 16.46], [2.1, 2.1, 16.46], [2.1, 2.1, 19.44], [0.0, 0.0, 19.44], [0.0, 0.0, 22.41], [2.1, 2.1, 22.41], [2.33, 2.1, 25.27], [8.35, 8.4, 25.33], [0.19, 0.01, 28.26], [1.97, 2.08, 28.29], [2.1, 6.47, 7.69], [0.0, 4.08, 7.51], [8.4, 4.3, 10.35], [2.1, 6.2, 10.47], [2.1, 6.31, 13.49], [0.0, 4.2, 13.49], [0.0, 4.2, 16.46], [2.1, 6.31, 16.46], [2.1, 6.31, 19.44], [0.0, 4.2, 19.44], [0.0, 4.2, 22.41], [2.1, 6.31, 22.41], [2.33, 6.31, 25.26], [8.38, 4.21, 25.3], [8.35, 4.27, 28.48], [2.11, 6.48, 28.41], [6.31, 2.27, 7.69], [4.2, 8.29, 7.51], [4.2, 0.09, 10.35], [6.31, 2.0, 10.47], [6.31, 2.1, 13.49], [4.2, 0.0, 13.49], [4.2, 0.0, 16.46], [6.31, 2.1, 16.46], [6.31, 2.1, 19.44], [4.2, 0.0, 19.44], [4.2, 0.0, 22.41], [6.31, 2.1, 22.41], [6.47, 2.12, 25.27], [4.18, 0.0, 25.32], [4.18, 8.26, 29.42], [6.38, 2.26, 28.38], [6.31, 6.47, 7.69], [4.2, 4.08, 7.51], [4.2, 4.3, 10.35], [6.31, 6.2, 10.47], [6.31, 6.31, 13.49], [4.2, 4.2, 13.49], [4.2, 4.2, 16.46], [6.31, 6.31, 16.46], [6.31, 6.31, 19.44], [4.2, 4.2, 19.44], [4.2, 4.2, 22.41], [6.31, 6.31, 22.41], [6.46, 6.29, 25.33], [4.17, 4.21, 25.32], [3.98, 4.01, 29.36], [6.22, 6.13, 28.32], [1.53, 7.23, 42.89], [0.7, 4.71, 41.25], [1.53, 7.24, 39.33], [0.69, 4.71, 37.55], [1.54, 7.24, 35.7], [0.51, 4.57, 33.63], [1.22, 7.59, 31.7], [1.41, 4.77, 30.61], [3.22, 3.86, 42.89], [2.38, 1.35, 41.25], [3.22, 3.87, 39.33], [2.38, 1.35, 37.55], [3.22, 3.87, 35.7], [2.12, 1.34, 33.73], [3.44, 3.93, 32.69], [3.0, 1.7, 30.78], [6.58, 5.55, 42.89], [5.74, 3.03, 41.25], [6.58, 5.55, 39.33], [5.74, 3.03, 37.55], [6.58, 5.56, 35.7], [6.26, 2.91, 33.51], [6.68, 5.51, 31.49], [5.4, 2.58, 30.92], [8.26, 2.18, 42.89], [7.42, 8.07, 41.25], [8.26, 2.19, 39.33], [7.42, 8.08, 37.55], [8.26, 2.19, 35.7], [7.61, 8.25, 33.9], [8.4, 2.19, 31.21], [6.76, 8.31, 29.99], [4.9, 0.5, 42.89], [4.06, 6.39, 41.25], [4.9, 0.51, 39.33], [4.06, 6.4, 37.55], [4.9, 0.51, 35.7], [4.01, 6.36, 34.2], [4.93, 0.08, 32.54], [3.71, 6.15, 30.81]], "relaxed_positions_A": [[2.1, 2.27, 7.69], [0.0, 8.29, 7.51], [8.4, 0.09, 10.35], [2.1, 2.0, 10.47], [2.1, 2.1, 13.49], [0.0, 0.0, 13.49], [0.0, 0.0, 16.46], [2.1, 2.1, 16.46], [2.1, 2.1, 19.44], [0.0, 0.0, 19.44], [0.0, 0.0, 22.41], [2.1, 2.1, 22.41], [2.2, 2.26, 25.33], [8.41, 8.43, 25.3], [1.25, -0.41, 29.73], [2.25, 1.8, 28.25], [2.1, 6.47, 7.69], [0.0, 4.08, 7.51], [8.4, 4.3, 10.35], [2.1, 6.2, 10.47], [2.1, 6.31, 13.49], [0.0, 4.2, 13.49], [0.0, 4.2, 16.46], [2.1, 6.31, 16.46], [2.1, 6.31, 19.44], [0.0, 4.2, 19.44], [0.0, 4.2, 22.41], [2.1, 6.31, 22.41], [2.06, 6.56, 25.17], [8.4, 4.24, 25.48], [8.41, 4.76, 28.21], [2.39, 6.15, 28.12], [6.31, 2.27, 7.69], [4.2, 8.29, 7.51], [4.2, 0.09, 10.35], [6.31, 2.0, 10.47], [6.31, 2.1, 13.49], [4.2, 0.0, 13.49], [4.2, 0.0, 16.46], [6.31, 2.1, 16.46], [6.31, 2.1, 19.44], [4.2, 0.0, 19.44], [4.2, 0.0, 22.41], [6.31, 2.1, 22.41], [6.22, 2.3, 25.3], [4.2, 0.02, 25.28], [3.43, 7.06, 31.33], [6.28, 2.22, 28.56], [6.31, 6.47, 7.69], [4.2, 4.08, 7.51], [4.2, 4.3, 10.35], [6.31, 6.2, 10.47], [6.31, 6.31, 13.49], [4.2, 4.2, 13.49], [4.2, 4.2, 16.46], [6.31, 6.31, 16.46], [6.31, 6.31, 19.44], [4.2, 4.2, 19.44], [4.2, 4.2, 22.41], [6.31, 6.31, 22.41], [6.34, 6.54, 25.26], [4.21, 4.22, 25.34], [3.28, 4.74, 30.28], [6.4, 6.54, 28.28], [1.79, 6.15, 43.67], [0.95, 3.64, 42.03], [1.79, 6.16, 40.12], [0.95, 3.64, 38.33], [1.79, 6.16, 36.48], [0.25, 4.83, 33.75], [0.67, 8.37, 32.64], [1.2, 5.58, 31.54], [3.47, 2.79, 43.67], [2.63, 0.27, 42.03], [3.47, 2.8, 40.12], [2.63, 0.28, 38.33], [3.47, 2.8, 36.48], [2.69, 0.44, 34.86], [2.99, 3.39, 33.1], [3.09, 1.17, 30.81], [6.83, 4.47, 43.67], [5.99, 1.95, 42.03], [6.83, 4.48, 40.12], [5.99, 1.96, 38.33], [6.83, 4.48, 36.48], [6.48, 3.31, 33.46], [6.25, 5.68, 31.34], [5.05, 2.76, 30.83], [8.51, 1.11, 43.67], [7.67, 7.0, 42.03], [8.51, 1.12, 40.12], [7.67, 7.0, 38.33], [8.51, 1.12, 36.48], [7.3, 6.83, 34.59], [8.66, 2.75, 30.48], [6.9, 8.48, 30.11], [5.15, -0.57, 43.67], [4.31, 5.32, 42.03], [5.15, -0.56, 40.12], [4.31, 5.32, 38.33], [5.15, -0.56, 36.48], [5.03, 5.48, 34.32], [5.23, 0.48, 32.99], [2.93, 6.57, 33.71]], "largest_force_eV_per_A": 0.032}, "notes_on_the_results": {"warnings": ["The Fermi level has reached r²SCAN's own valence band, whose carriers hold it back, so the barriers are less sure. The edges are read just behind the relaxed atoms.", "A negative barrier's size isn't reliable, since the edges were corrected after the charge had settled, and the k-mesh misses the band's extremum. It means that there is little or no barrier, and that the other is about the gap.", "The joined cell has rearranged, moving an atom of Ge in GeTe by 3.4 Å and an atom of Zn in LaZn by 3.4 Å, and another search could end elsewhere.", "The crystals have begun to react or mix, and the values include that. These atoms have lost at least half of their shortest bonds to their own crystal, and are bonded to the other: 3 Ge of GeTe (from Te to Zn) and 1 Te of GeTe (from Ge to Zn).", "In the joined cell, through much of the slab of LaZn, some distances between neighbours have changed by about 1.0 Å beyond any strain, so it may no longer have the structure that is named."]}, "run_times": ["structure search with the learned potential PET-MAD and D3 (104 atoms): 154 s on 16 vCPUs (Intel Xeon).", "r²SCAN+rVV10 potentials and edges of a bulk crystal in our DFT code (2 atoms): 3 s on 16 vCPUs (AMD EPYC).", "HSE06 band edges of a bulk crystal in our DFT code (2 atoms): 5 s on 16 vCPUs (AMD EPYC).", "r²SCAN+rVV10 relaxation of a slab in our DFT code, 3 runs (64 to 104 atoms): 154 to 994 s each on 16 vCPUs (Intel Xeon).", "r²SCAN+rVV10 single point of a slab in our DFT code, 3 runs (64 to 104 atoms): 139 to 349 s each on 16 vCPUs (Intel Xeon).", "r²SCAN+rVV10 relaxation of a slab in our DFT code, 2 runs (40 atoms): 110 to 232 s each on 16 vCPUs (Intel Xeon).", "r²SCAN+rVV10 single point of a slab in our DFT code, 2 runs (40 atoms): 226 to 257 s each on 16 vCPUs (Intel Xeon)."]}